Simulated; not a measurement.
{"reaction": "Mo(OH)3Cl + H2O → Mo(OH)4 + HCl", "what": "Protolysis in the gas: the OH of H2O takes the place of Cl on Mo, and that leaves with its H.", "about": "One reaction of two uncharged molecules in the gas. The first is a precursor for atomic layer or chemical vapour deposition, a fragment of one or the product of its earlier exchanges, and the other a co-reactant, etchant, by-product or radical that it may meet. Such reactions run where doses overlap, and are only analogues of those on a surface. The reaction was listed by rule, so the same pair may react faster in another way, and its molecules may never have been made. Each is taken as a monomer, though some, such as BH3 and many of Al's, dimerise. Formulas show which atoms are joined, and no multiple bonds.", "method": {"program": "PySCF 2.15.1, in Gaussian basis sets with density fitting. Elements beyond Kr have scalar-relativistic core potentials, and lighter ones no relativity.", "search": "The learned potential OrbMol-v2 searched each molecule's shapes, conformers and spins. It sought the path from random guesses with the bonds half made, and by drawing the free molecules together, and followed each saddle down on both sides. Isomers of one complex are taken to interconvert freely.", "structures": "The lowest few forms of each molecule and the lowest path's saddles were relaxed in ωB97X-D3(BJ), in def2-TZVP with def2-SVP on C and H. So were that path's intermediates, and the reactants' complex and the deepest one where the potential binds them by over 34 kJ/mol, in one whole spin. That functional also gave the harmonic vibrations (by finite differences), the dipoles, the Mayer bond orders and the Hirshfeld charges, whose free atoms are spherical, spin-restricted Hartree–Fock ones.", "energies": "Single points on those structures in def2-TZVPD, with no counterpoise correction. ωB97M-V is the main method, and each molecule has the spin that is lowest in it. Open shells are unrestricted, and so is a singlet saddle, pair's complex or molecule with a partly filled d shell, where ωB97X-D3(BJ) finds that lower. Those states were tested for stability only in that functional, from which the others start. The d⁰ molecules of Cr, Ru and Os were tested too, unless a doubt says otherwise, but are taken as open shells only where all four functionals prefer that by 8 kJ/mol or more, since exact exchange favours it. Other singlet molecules are restricted and untested. r²SCAN has no exact exchange, and usually puts barriers too low. Spin–orbit coupling is left out, but for the levels of free O, OH and halogen atoms, which are from separate first-order PBE0 runs in our DFT code.", "CCSD(T)": "On restricted Hartree–Fock orbitals with a frozen core, in def2-TZVPP, plus MP2's change on going to def2-QZVPP. It isn't extrapolated to a complete basis. Transition metals' outer s and p shells, and the d shells of Ga to Br and In to I, are correlated in these valence bases with no counterpoise correction, which overbinds their saddles and complexes (by up to 26 kJ/mol, or 39%, in a few tests in MP2).", "thermal_terms": "Ideal gases at 1 bar, of rigid rotors with unscaled harmonic vibrations, each in one conformer. The entropy of modes under about 100 cm⁻¹ is damped by Grimme's formula. All the methods share these terms.", "rates": "Transition-state theory from the free reactants over each saddle, with Eckart's tunnelling. That is in series with their meeting, as hard spheres 5 Å across, and with the products' parting, by detailed balance with such a meeting (or for a single product, with its falling apart at kT/h). They're forward rates, in the limit of high pressure, with any complex in a steady state. An error of 10 kJ/mol changes one eightfold at 300 °C. The shared entropies' error can be tenfold too, and isn't in the spread."}, "known_errors": ["Against measurements on small molecules, ωB97M-V missed three of our five marks. Its reaction enthalpies are off by 7 kJ/mol on average (8%) in 27 cases with no transition metal, which passed, and by 20 (24%) in 14 with one, which missed. Its 16 rates of abstraction are off threefold on average, which passed. Its 12 other rates are off twentyfold, and their changes between like cases by 106%, which missed. The worst are its only two of transition metals: Ti(NMe2)4 with NH3 is ten million times too slow, for no known reason, and Fe(CO)4 with H2, which changes spin, 20,000 times too fast. Its 20 activation energies are off by 7 kJ/mol (42%), which missed. In that order CCSD(T), which lacks that Ti case, is off by 6%, 16%, elevenfold, eightfold and 21%. Four more cases have no calculated rate. Nearly all the rates are of silanes and germanes, and none is of Mo, W, Ru, Rh or Ir, nor of an exchange between centres, a silylation, an addition to an oxo or a transfer of O.", "In 47 random cases with a rate, most of them small, a separate search from other random starts gave one over ten times higher in 1 (2%), by 300,000 times, and over ten times lower in 2.", "DFT refines only the potential's lowest saddle for a stage, unless that fails. "], "molecules": {"Mo(OH)3Cl": {"spin": "triplet", "other_spins_over_it_kJ_mol": {"singlet, as one determinant that mixes spins (⟨S²⟩ is 1.00 in ωB97M-V), so the pure spin's gap can be twice this": {"ωB97M-V": 38.2, "PW6B95-D3(BJ)": 35.1, "PBE0-D3(BJ)": 38.2, "r²SCAN-D4": 45.2}}, "reacting_bonds": ["Mo–Cl 2.29 Å, order 1.02"], "charges_e": ["Mo +0.83"], "dipole_D": 0.33, "symmetry_number": 3}, "H2O": {"spin": "singlet", "reacting_bonds": ["H–O 0.96 Å, order 1.00"], "dipole_D": 2.05, "symmetry_number": 2}, "Mo(OH)4": {"spin": "triplet", "other_spins_over_it_kJ_mol": {"singlet, as one determinant that mixes spins (⟨S²⟩ is 0.51 in ωB97M-V), so the pure spin's gap can be twice this": {"ωB97M-V": 25.8, "PW6B95-D3(BJ)": 25.5, "PBE0-D3(BJ)": 32.1, "r²SCAN-D4": 36.8}}, "reacting_bonds": ["Mo–O 1.89 Å, order 0.96"], "charges_e": ["Mo +0.87"], "dipole_D": 2.45, "symmetry_number": 1}, "HCl": {"spin": "singlet", "reacting_bonds": ["H–Cl 1.28 Å, order 0.99"], "dipole_D": 1.26, "symmetry_number": 1}}, "reaction_enthalpy_at_298_K_kJ_mol": {"ωB97M-V": 70.2, "PW6B95-D3(BJ)": 73.7, "PBE0-D3(BJ)": 75.9, "r²SCAN-D4": 72.0, "CCSD(T)": 72.5, "range": "5.7 kJ/mol, 8% of their mean size", "signs": "agree"}, "of_which_zero_point_kJ_mol": -8.3, "reaction_entropy_at_298_K_J_mol_K": 12.6, "ωB97M-V_reaction_free_energy_at_1_bar_kJ_mol": {"100 °C": 65.6, "200 °C": 64.4, "300 °C": 63.1, "400 °C": 61.7}, "paths": [{"whole_spin": "triplet", "tries": 76, "path": "The lowest found. A lower one may exist.", "stages": [{"no_barrier": "On the potential the free products can fall together into the reactants' complex with no barrier. ωB97X-D3(BJ) single points at 18 places on that approach, from +1 to -121 kJ/mol over those molecules in their lowest spins, show none over 4 kJ/mol, though one between two of them wouldn't show, and that functional and basis tend to bind more than ωB97M-V does."}], "lowest_complexes_found": [{"what": "the reactants' complex", "enthalpy_over_the_free_reactants_at_298_K_kJ_mol": {"ωB97M-V": -56.6, "PW6B95-D3(BJ)": -50.8, "PBE0-D3(BJ)": -51.6, "r²SCAN-D4": -57.1, "range": "6.3 kJ/mol, 12% of their mean size", "signs": "agree"}, "entropy_at_298_K_J_mol_K": -127.5, "parting": ["Mo–Cl 2.30 Å, order 0.90", "H–O 0.97 Å, order 0.95"], "forming": ["Mo–O 2.28 Å, order 0.33", "H–Cl 2.86 Å, order 0.00"], "charge_on_the_first_reactants_atoms_e": -0.2, "spin_on_them": 1.96}]}], "rates": {"no_saddle": "The methods enter only by the reaction's free energy, so their agreement says nothing of the rate's error.", "°C": [100, 200, 300, 400], "log10_rate_constant_cm3_per_molecule_and_s": {"ωB97M-V": [-18.6, -16.5, -15.1, -14.1], "PW6B95-D3(BJ)": [-19.1, -16.8, -15.4, -14.3], "PBE0-D3(BJ)": [-19.4, -17.1, -15.6, -14.5], "r²SCAN-D4": [-18.8, -16.7, -15.2, -14.2], "CCSD(T)": [-18.9, -16.7, -15.3, -14.2], "range": [0.8, 0.6, 0.5, 0.4]}, "ωB97M-V_log10_chance_per_collision": [-9.3, -7.2, -5.9, -4.9], "ωB97M-V_limited_at_300_°C_by": "the products' parting, so this is only a ceiling, and the need to line up can make the real rate far lower"}, "run_times": ["search over shapes, conformers and spins, with the learned potential OrbMol-v2, 4 runs (2 to 9 atoms): 10 to 62 s each on 4 vCPUs (AMD EPYC, Intel Xeon).", "ωB97X-D3(BJ) relaxations and vibrations, and single points in four functionals, in PySCF (8 atoms): 3,774 s on 16 vCPUs (AMD EPYC).", "ωB97X-D3(BJ) relaxations and vibrations, and single points in four functionals, in PySCF, 2 runs (2 to 3 atoms): 8 to 18 s each on 4 vCPUs (AMD EPYC).", "ωB97X-D3(BJ) relaxations and vibrations, and single points in four functionals, in PySCF (9 atoms): 1,424 s on 8 vCPUs (AMD EPYC).", "search for a reaction's path, with the learned potential OrbMol-v2 (11 atoms): 293 s on 16 vCPUs (AMD EPYC).", "ωB97X-D3(BJ) single points along a path, in PySCF (11 atoms): 678 s on 8 vCPUs (AMD EPYC).", "ωB97X-D3(BJ) relaxation of a complex, its vibrations, and single points in four functionals, in PySCF (11 atoms): 1,189 s on 8 vCPUs (AMD EPYC).", "CCSD(T) in a triple-zeta basis, and MP2 in that and a quadruple-zeta one, in PySCF, 2 runs (8 to 9 atoms): 2,464 to 2,878 s each on 16 vCPUs (AMD EPYC).", "CCSD(T) in a triple-zeta basis, and MP2 in that and a quadruple-zeta one, in PySCF, 2 runs (2 to 3 atoms): 4 to 5 s each on 4 vCPUs (AMD EPYC)."]}